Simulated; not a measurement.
{"reaction": "MoOCl3 + SiH2 → MoO(SiH2Cl)Cl2", "what": "Insertion in the gas: SiH2 inserts into the Mo–Cl bond.", "about": "One reaction of two uncharged molecules in the gas. The first is a precursor for atomic layer or chemical vapour deposition, a fragment of one or the product of its earlier exchanges, and the other a co-reactant, etchant, by-product or radical that it may meet. Such reactions run where doses overlap, and are only analogues of those on a surface. The reaction was listed by rule, so the same pair may react faster in another way, and its molecules may never have been made. Each is taken as a monomer, though some, such as BH3 and many of Al's, dimerise. Formulas show which atoms are joined, and no multiple bonds.", "method": {"program": "PySCF 2.15.1, in Gaussian basis sets with density fitting. Elements beyond Kr have scalar-relativistic core potentials, and lighter ones no relativity.", "search": "The learned potential OrbMol-v2 searched each molecule's shapes, conformers and spins. It sought the path from random guesses with the bonds half made, and by drawing the free molecules together, and followed each saddle down on both sides. Isomers of one complex are taken to interconvert freely.", "structures": "The lowest few forms of each molecule and the lowest path's saddles were relaxed in ωB97X-D3(BJ), in def2-TZVP with def2-SVP on C and H. So were that path's intermediates, and the reactants' complex and the deepest one where the potential binds them by over 34 kJ/mol, in one whole spin. That functional also gave the harmonic vibrations (by finite differences), the dipoles, the Mayer bond orders and the Hirshfeld charges, whose free atoms are spherical, spin-restricted Hartree–Fock ones.", "energies": "Single points on those structures in def2-TZVPD, with no counterpoise correction. ωB97M-V is the main method, and each molecule has the spin that is lowest in it. Open shells are unrestricted, and so is a singlet saddle, pair's complex or molecule with a partly filled d shell, where ωB97X-D3(BJ) finds that lower. Those states were tested for stability only in that functional, from which the others start. The d⁰ molecules of Cr, Ru and Os were tested too, unless a doubt says otherwise, but are taken as open shells only where all four functionals prefer that by 8 kJ/mol or more, since exact exchange favours it. Other singlet molecules are restricted and untested. r²SCAN has no exact exchange, and usually puts barriers too low. Spin–orbit coupling is left out, but for the levels of free O, OH and halogen atoms, which are from separate first-order PBE0 runs in our DFT code.", "CCSD(T)": "On restricted Hartree–Fock orbitals with a frozen core, in def2-TZVPP, plus MP2's change on going to def2-QZVPP. It isn't extrapolated to a complete basis. Transition metals' outer s and p shells, and the d shells of Ga to Br and In to I, are correlated in these valence bases with no counterpoise correction, which overbinds their saddles and complexes (by up to 26 kJ/mol, or 39%, in a few tests in MP2).", "thermal_terms": "Ideal gases at 1 bar, of rigid rotors with unscaled harmonic vibrations, each in one conformer. The entropy of modes under about 100 cm⁻¹ is damped by Grimme's formula. All the methods share these terms.", "rates": "Transition-state theory from the free reactants over each saddle, with Eckart's tunnelling. That is in series with their meeting, as hard spheres 5 Å across, and with the products' parting, by detailed balance with such a meeting (or for a single product, with its falling apart at kT/h). They're forward rates, in the limit of high pressure, with any complex in a steady state. An error of 10 kJ/mol changes one eightfold at 300 °C. The shared entropies' error can be tenfold too, and isn't in the spread."}, "known_errors": ["Against measurements on small molecules, ωB97M-V missed three of our five marks. Its reaction enthalpies are off by 7 kJ/mol on average (8%) in 27 cases with no transition metal, which passed, and by 20 (24%) in 14 with one, which missed. Its 16 rates of abstraction are off threefold on average, which passed. Its 12 other rates are off twentyfold, and their changes between like cases by 106%, which missed. The worst are its only two of transition metals: Ti(NMe2)4 with NH3 is ten million times too slow, for no known reason, and Fe(CO)4 with H2, which changes spin, 20,000 times too fast. Its 20 activation energies are off by 7 kJ/mol (42%), which missed. In that order CCSD(T), which lacks that Ti case, is off by 6%, 16%, elevenfold, eightfold and 21%. Four more cases have no calculated rate. Nearly all the rates are of silanes and germanes, and none is of Mo, W, Ru, Rh or Ir, nor of an exchange between centres, a silylation, an addition to an oxo or a transfer of O.", "In 47 random cases with a rate, most of them small, a separate search from other random starts gave one over ten times higher in 1 (2%), by 300,000 times, and over ten times lower in 2.", "DFT refines only the potential's lowest saddle for a stage, unless that fails. "], "molecules": {"MoOCl3": {"spin": "doublet", "reacting_bonds": ["Mo–Cl 2.24 Å, order 1.09"], "charges_e": ["Mo +0.76"], "dipole_D": 0.93, "symmetry_number": 1}, "SiH2": {"spin": "singlet", "dipole_D": 0.27, "symmetry_number": 2}, "MoO(SiH2Cl)Cl2": {"spin": "doublet", "reacting_bonds": ["Mo–Si 2.49 Å, order 0.97", "Si–Cl 2.05 Å, order 1.14"], "charges_e": ["Mo +0.64", "Si +0.20"], "dipole_D": 1.13, "symmetry_number": 1}}, "the_parted_bond_in_the_product": "Mo–Cl 3.68 Å, order 0.04", "reaction_enthalpy_at_298_K_kJ_mol": {"ωB97M-V": -255.9, "PW6B95-D3(BJ)": -260.4, "PBE0-D3(BJ)": -271.5, "r²SCAN-D4": -267.4, "CCSD(T)": -257.0, "range": "15.6 kJ/mol, 6% of their mean size", "signs": "agree"}, "of_which_zero_point_kJ_mol": 17.0, "reaction_entropy_at_298_K_J_mol_K": -156.3, "ωB97M-V_reaction_free_energy_at_1_bar_kJ_mol": {"100 °C": -197.0, "200 °C": -180.6, "300 °C": -164.2, "400 °C": -147.9}, "paths": [{"whole_spin": "doublet", "tries": 192, "path": "The lowest found. A lower one may exist.", "stages": [{"no_barrier": "On the potential the free reactants can fall together into an intermediate with both the old and the new bonds with no barrier. ωB97X-D3(BJ) single points at 23 places on that approach, from -18 to -273 kJ/mol over those molecules in their lowest spins, show none over 4 kJ/mol, though one between two of them wouldn't show, and that functional and basis tend to bind more than ωB97M-V does."}, {"saddle_between": "an intermediate with both the old and the new bonds and the product, by descents in DFT", "imaginary_mode_cm-1": "126i", "enthalpy_over_the_free_reactants_at_298_K_kJ_mol": {"ωB97M-V": -219.1, "PW6B95-D3(BJ)": -226.8, "PBE0-D3(BJ)": -234.7, "r²SCAN-D4": -232.1, "CCSD(T)": -217.5, "range": "17.2 kJ/mol, 8% of their mean size", "signs": "agree"}, "of_which_zero_point_kJ_mol": 15.8, "entropy_at_298_K_J_mol_K": -172.0, "parting": ["Mo–Cl 2.82 Å, order 0.31"], "forming": ["Mo–Si 2.46 Å, order 0.95", "Si–Cl 2.11 Å, order 0.96"], "charge_on_the_first_reactants_atoms_e": -0.15, "spin_on_them": 0.98, "structure_Å": "Mo 0.00 0.00 0.00; Cl -0.54 1.84 2.07; Cl 1.42 -1.67 -0.56; Cl -1.89 -1.10 0.66; O 0.12 1.15 -1.16; Si 1.39 1.06 1.73; H 1.82 0.32 2.93; H 2.32 2.17 1.41"}], "lowest_complexes_found": [{"what": "an intermediate with both the old and the new bonds", "enthalpy_over_the_free_reactants_at_298_K_kJ_mol": {"ωB97M-V": -219.2, "PW6B95-D3(BJ)": -226.8, "PBE0-D3(BJ)": -234.8, "r²SCAN-D4": -231.0, "range": "15.6 kJ/mol, 7% of their mean size", "signs": "agree"}, "entropy_at_298_K_J_mol_K": -164.0, "parting": ["Mo–Cl 2.55 Å, order 0.47"], "forming": ["Mo–Si 2.46 Å, order 0.90", "Si–Cl 2.15 Å, order 0.87"], "charge_on_the_first_reactants_atoms_e": -0.16, "spin_on_them": 0.98}, {"what": "the reactants' complex", "enthalpy_over_the_free_reactants_at_298_K_kJ_mol": {"ωB97M-V": -64.6, "PW6B95-D3(BJ)": -67.2, "PBE0-D3(BJ)": -73.9, "r²SCAN-D4": -64.3, "range": "9.6 kJ/mol, 14% of their mean size", "signs": "agree"}, "entropy_at_298_K_J_mol_K": -150.3, "parting": ["Mo–Cl 2.42 Å, order 0.56"], "forming": ["Mo–Si 3.66 Å, order 0.04", "Si–Cl 2.18 Å, order 0.81"], "other_bonds_between_the_two": ["Cl–Si 2.79 Å, order 0.28"], "charge_on_the_first_reactants_atoms_e": -0.13, "spin_on_them": 0.18}]}], "rates": {"°C": [100, 200, 300, 400], "log10_rate_constant_cm3_per_molecule_and_s": {"ωB97M-V": [-9.4, -9.3, -9.3, -9.2], "PW6B95-D3(BJ)": [-9.4, -9.3, -9.3, -9.2], "PBE0-D3(BJ)": [-9.4, -9.3, -9.3, -9.2], "r²SCAN-D4": [-9.4, -9.3, -9.3, -9.2], "CCSD(T)": [-9.4, -9.3, -9.3, -9.2], "range": [0.0, 0.0, 0.0, 0.0]}, "ωB97M-V_log10_chance_per_collision": [0.0, 0.0, 0.0, 0.0], "ωB97M-V_limited_at_300_°C_by": "the reactants' meeting, so this is only a ceiling, and the need to line up can make the real rate far lower", "ωB97M-V_tunnelling_factor_at_the_highest_saddle": [1.0, 1.0, 1.0, 1.0]}, "doubts": ["A single product has to lose its energy in collisions, so at a reactor's low pressure the rate can be far lower, or the product may fall apart in another way.", "Some of these results are doubtful; see the notes after them."], "notes_on_the_results": {"doubts": ["Its highest saddle lies below the free reactants in electronic energy, where transition-state theory overstates the rate."]}, "run_times": ["search over shapes, conformers and spins, with the learned potential OrbMol-v2, 3 runs (3 to 8 atoms): 13 to 20 s each on 4 vCPUs (AMD EPYC, Intel Xeon).", "ωB97X-D3(BJ) relaxations and vibrations, and single points in four functionals, in PySCF, 2 runs (5 to 8 atoms): 859 to 3,636 s each on 16 vCPUs (AMD EPYC).", "ωB97X-D3(BJ) relaxations and vibrations, and single points in four functionals, in PySCF (3 atoms): 13 s on 4 vCPUs (AMD EPYC).", "search for a reaction's path, with the learned potential OrbMol-v2, 2 runs (8 atoms): 140 to 148 s each on 16 vCPUs (AMD EPYC, Intel Xeon).", "ωB97X-D3(BJ) single points along a path, in PySCF (8 atoms): 1,285 s on 8 vCPUs (AMD EPYC).", "ωB97X-D3(BJ) saddle search and vibrations, and single points in four functionals, in PySCF (8 atoms): 2,112 s on 8 vCPUs (AMD EPYC).", "ωB97X-D3(BJ) relaxation of a complex, its vibrations, and single points in four functionals, in PySCF, 2 runs (8 atoms): 859 to 1,623 s each on 8 vCPUs (AMD EPYC).", "CCSD(T) in a triple-zeta basis, and MP2 in that and a quadruple-zeta one, in PySCF, 3 runs (5 to 8 atoms): 1,049 to 6,254 s each on 16 vCPUs (AMD EPYC).", "CCSD(T) in a triple-zeta basis, and MP2 in that and a quadruple-zeta one, in PySCF (3 atoms): 7 s on 4 vCPUs (AMD EPYC)."]}